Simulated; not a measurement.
{"property": "the segregation of a surface solute to a step, and its effect on the step's energy", "crystal": "fcc Al", "terrace": "(111)", "step": "the B step (close-packed, with a triangular microfacet)", "guest": "In", "series": ["Solutes at the B step (close-packed, with a triangular microfacet) on Al(111), by the guest", "In as a solute at steps, by the surface and its step"], "method": "Plane-wave PAW DFT in VASP 6.6.1, in r²SCAN+rVV10, PBEsol and RPBE, with the datasets Al and In_d (made for PBE), a cutoff of 400 eV and 0.3 eV of first-order Methfessel–Paxton smearing, from which the energies are extrapolated to none. In rVV10, b is 11.95. PBEsol relaxed the atoms, keeping their symmetry, until no force passed 0.019 eV/Å, with rough real-space projectors and 8 k-points in the whole zone. Each method's energy is a single point on that structure, stretched to the method's own bulk lattice, on 48 k-points in PBEsol and as dense a mesh in the others. The runs have no spin. There is no spin–orbit, zero-point or thermal term. No reconstruction was tried, though some real faces and edges have one. The slab is a (332) vicinal face of 81 atoms, about 5 layers thick with its lowest 39 atoms held, whose terraces are 13.1 Å wide. It has one guest in each 8.5 Å along the steps. The k-mesh is about 1.7 times as dense each way as our usual one. All sites share that cell and k-mesh, and the single points have a dipole correction. RPBE's lattice gives it another mesh, of 42 points, so part of its difference from PBEsol may come from that.", "definitions": "The guest took the place of one Al atom in the top layer: in the terrace's middle, in the step's edge, or in its foot, which is the lower terrace's first bare row. It was also added against the step, where the next row would begin, and in each sort of hollow in the terrace's middle. Those slabs have one more Al atom, which is counted at the bulk metal's energy, as if it came from a kink. Deeper sites, kinks and pairs of guests weren't tried, and any of them may lie lower. The binding is the lowest energy in the terrace's middle less the lowest at the step, so a positive one means that the guest gathers at steps. The ratio of occupancies is the Boltzmann factor of that alone, for dilute guests in equilibrium. The change in the step's energy is for moving one guest from the terraces to each 8.5 Å of step. Distances are PBEsol's, with the edge and the terrace's plane taken at the unrelaxed sites, and neighbours' coordinates are along the step, across it towards the lower terrace, and up from the terrace. A change in the work function is from the clean slab's, is converged only to about 0.04 eV, and is left out where a run's density hadn't settled enough for that.", "known_errors": "This method missed our check against 30 observations of whether a guest gathers at steps, which asked it to beat always guessing steps. The sign of r²SCAN+rVV10's binding was right in 27 of the 29 that it was run on, and PBEsol's and RPBE's in 28 of 30, exactly as many as by that guess. Every wrong sign was that of a binding within about 0.06 eV of zero, and r²SCAN+rVV10's for Fe in Pt compared unlike magnetic states. The test is weak: only two of the observed guests stay on terraces, several were seen as rows and not as single atoms, and it doesn't test the binding's size. Those counts are for our usual k-mesh. On a denser one, r²SCAN+rVV10's binding of S on Cu(100) goes from just under zero to 0.02 eV, which makes that sign wrong too. The cell's size is the largest numerical error that we found. In PBEsol tests of guests on Cu, Mo and Ru, terraces about 1.5 times as wide moved the binding by 0.01 to 0.12 eV, which is 5 to 40% of those over 0.1 eV. From five to seven layers, that of Cu in Mo ranged from 0.30 to 0.35 eV. From five to eight, that of In in Cu fell from 0.13 to 0.09 eV, though on a denser k-mesh only from 0.11 to 0.10. Denser meshes moved four guests' bindings by at most 0.02 eV (17%), but that of S on a thinner slab of Cu(100) from 0.03 to 0.06 eV. For 40 guests on Cu and Ag that we chose for their sensitivity to the mesh, one 1.4 times as dense each way as our usual one moved the bindings by a median of 0.03 eV and by at most 0.05 eV, and those over 0.1 eV by 4 to 30%. On Al, a mesh 1.7 times as dense each way as our usual one moved them by up to 0.05 eV, which took that of Ag from 0.25 to 0.20 eV (20%). Relaxing in each method moved those of In and O on Cu, which have no spin, by under 0.01 eV (5%). In r²SCAN+rVV10 it lowered that of Mo in Cu, whose moment differs between methods, by 0.03 eV (19%). Randomly moved starts found no lower site in four cases.", "binding_to_the_step_eV": {"r²SCAN+rVV10": 0.31, "PBEsol": 0.26, "RPBE": 0.31}, "agreement": "The methods agree on its sign, and their range is 18% of their mean.", "energies_relative_to_that_in_the_terrace_eV": {"in the edge": {"r²SCAN+rVV10": -0.31, "PBEsol": -0.26, "RPBE": -0.31}, "in the foot": {"r²SCAN+rVV10": 0.42, "PBEsol": 0.35, "RPBE": 0.41}, "added against the step": {"r²SCAN+rVV10": -0.26, "PBEsol": -0.21, "RPBE": -0.3}, "added on the terrace": {"r²SCAN+rVV10": 0.25, "PBEsol": 0.32, "RPBE": 0.06}}, "lowest_at_the_step": {"r²SCAN+rVV10": "in the edge", "PBEsol": "in the edge, or added against the step, within 0.05 eV", "RPBE": "in the edge, or added against the step, within 0.05 eV"}, "check_of_the_k_mesh": "On the relaxations' mesh, which is about 2.6 times as coarse each way, PBEsol's binding changes by -29 meV (11%), and its energies relative to the terrace by up to 35 meV.", "log10_of_the_ratio_of_the_best_step_site's_occupancy_to_the_best_terrace_site's": {"25 °C": {"r²SCAN+rVV10": 5.3, "PBEsol": 4.4, "RPBE": 5.2}, "200 °C": {"r²SCAN+rVV10": 3.3, "PBEsol": 2.8, "RPBE": 3.3}, "400 °C": {"r²SCAN+rVV10": 2.3, "PBEsol": 1.9, "RPBE": 2.3}}, "change_in_the_step's_energy_at_this_coverage_meV_per_ang": {"r²SCAN+rVV10": -37, "PBEsol": -30, "RPBE": -35}, "clean_step_energy_from_thicker_slabs_meV_per_ang": {"r²SCAN+rVV10": 96, "PBEsol": 90, "RPBE": 73}, "sites": [{"site": 1, "place": "in the terrace", "nearest_atoms": "6 Al of the terrace at 2.93 to 2.96 Å and 3 Al beneath the surface at 3.37 to 3.38 Å", "above_the_terrace's_plane_ang": 0.67, "energy_relative_to_that_in_the_terrace_eV": {"r²SCAN+rVV10": 0.0, "PBEsol": 0.0, "RPBE": 0.0}, "change_in_the_work_function_eV": {"PBEsol": -0.02}, "neighbours_from_the_guest_ang": ["Al 1.44 -2.46 -0.66", "Al -1.44 -2.46 -0.66", "Al 1.45 2.48 -0.67", "Al -1.45 2.48 -0.67", "Al 2.88 0.01 -0.66", "Al -2.88 0.01 -0.66", "Al 0.00 -1.60 -2.96", "Al 1.40 0.83 -2.96", "Al -1.40 0.83 -2.96"]}, {"site": 2, "place": "in the edge", "nearest_atoms": "2 Al of the edge at 2.93 Å, 2 Al of the terrace at 3.05 Å, 2 Al of the foot at 3.07 Å and 1 Al beneath the surface at 3.19 Å", "beyond_the_edge_ang": 0.1, "above_the_edge_ang": 0.37, "energy_relative_to_that_in_the_terrace_eV": {"r²SCAN+rVV10": -0.31, "PBEsol": -0.26, "RPBE": -0.31}, "neighbours_from_the_guest_ang": ["Al 2.89 -0.28 -0.39", "Al -2.89 -0.28 -0.39", "Al -1.42 -2.67 -0.35", "Al 1.42 -2.67 -0.35", "Al -1.42 0.77 -2.61", "Al 1.42 0.77 -2.61", "Al 0.00 -1.73 -2.68"]}, {"site": 3, "place": "in the foot", "nearest_atoms": "2 Al of the terrace at 2.81 Å, 2 Al of the edge at 2.84 Å, 2 Al of the foot at 2.91 Å and 5 Al beneath the surface at 3.14 to 3.36 Å", "beyond_the_edge_ang": 1.08, "above_the_edge_ang": -1.83, "energy_relative_to_that_in_the_terrace_eV": {"r²SCAN+rVV10": 0.42, "PBEsol": 0.35, "RPBE": 0.41}, "neighbours_from_the_guest_ang": ["Al 1.49 2.34 -0.49", "Al -1.49 2.34 -0.49", "Al 1.50 -1.38 1.99", "Al -1.50 -1.38 1.99", "Al 2.88 -0.21 -0.39", "Al -2.88 -0.21 -0.39", "Al 1.42 -2.76 -0.49", "Al -1.42 -2.76 -0.49", "Al 1.42 0.56 -2.80", "Al -1.42 0.56 -2.80", "Al 0.00 -1.87 -2.79"]}, {"site": 4, "place": "added against the step", "nearest_atoms": "2 Al of the edge at 2.91 Å, 2 Al of the terrace at 2.97 Å and 1 Al of the foot at 2.98 Å", "beyond_the_edge_ang": 2.36, "above_the_edge_ang": 0.2, "energy_relative_to_that_in_the_terrace_eV": {"r²SCAN+rVV10": -0.26, "PBEsol": -0.21, "RPBE": -0.3}, "neighbours_from_the_guest_ang": ["Al -1.48 -2.49 -0.22", "Al 1.48 -2.49 -0.22", "Al -1.44 0.94 -2.41", "Al 1.44 0.94 -2.41", "Al 0.00 -1.58 -2.53"]}, {"site": 5, "place": "added on the terrace, in an hcp hollow", "nearest_atoms": "3 Al of the terrace at 2.92 to 2.95 Å", "above_the_terrace's_plane_ang": 2.38, "energy_relative_to_that_in_the_terrace_eV": {"r²SCAN+rVV10": 0.25, "PBEsol": 0.32, "RPBE": 0.06}, "neighbours_from_the_guest_ang": ["Al -1.48 -0.78 -2.39", "Al 1.48 -0.78 -2.39", "Al 0.00 1.72 -2.39"]}, {"site": 6, "place": "added on the terrace, in an fcc hollow", "nearest_atoms": "3 Al of the terrace at 2.91 to 2.96 Å", "above_the_terrace's_plane_ang": 2.4, "energy_above_this_place's_lowest_in_the_relaxations_eV": {"PBEsol": 0.04}}], "clean_slab_in_PBEsol": {"work_function_eV": 4.13, "atom_of_the_terrace": {"neighbours_within_3.4_ang": 9}, "atom_of_the_foot": {"neighbours_within_3.4_ang": 11}, "atom_of_the_edge": {"neighbours_within_3.4_ang": 7}}, "bulk_lattices_ang": {"r²SCAN+rVV10": {"a": 3.982}, "PBEsol": {"a": 4.017}, "RPBE": {"a": 4.06}}, "run_times": ["r²SCAN+rVV10 fit of a bulk lattice, in VASP (1 atoms): 104 s on 16 vCPUs (AMD EPYC).", "PBEsol fit of a bulk lattice, in VASP (1 atoms): 15 s on 16 vCPUs (AMD EPYC).", "RPBE fit of a bulk lattice, in VASP (1 atoms): 18 s on 16 vCPUs (AMD EPYC).", "PBEsol relaxation of a slab, in VASP (27 atoms): 126 s on 16 vCPUs (AMD EPYC).", "PBEsol relaxation of a slab, in VASP, 6 runs (81 to 82 atoms): 402 to 714 s each on 32 vCPUs (AMD EPYC).", "PBEsol single point of a slab, in VASP, 7 runs (81 to 82 atoms): 429 to 940 s each on 32 vCPUs (AMD EPYC, Intel Xeon).", "r²SCAN+rVV10 single point of a slab, in VASP, 5 runs (81 to 82 atoms): 758 to 2,210 s each on 32 vCPUs (AMD EPYC, Intel Xeon).", "RPBE single point of a slab, in VASP, 5 runs (81 to 82 atoms): 510 to 1,291 s each on 32 vCPUs (AMD EPYC, Intel Xeon)."]}